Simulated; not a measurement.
{"capacitor": "A film of wurtzite Al₀.₆₇Sc₀.₃₃N (0001), 8 cation planes thick, at the polar bulk's lattice, between Al(111) electrodes, polarised upwards, with one N vacancy in the layer of cation plane 5", "model": "It's a periodic stack at 0 K, which starts as one domain with abrupt, coherent interfaces, though the search may move their outermost anions. One slab of the electrode joins the film's top to the next image's bottom, which shorts the capacitor. The cell's area is 55.3 Å², each plane has 6 of the film's cations, and the electrodes are strained onto it. The alloy is one ordered arrangement, with the same composition in every layer, and its rarer cations in zigzag chains of neighbours across the film, so its gap can differ from a random alloy's. Unless a change is named, the film starts stoichiometric, in whole bilayers. Polarisation is counted from the flat, layered form's, so it points to the metal-polar face.", "method": "Plane-wave PAW DFT in VASP 6.6.1 at 520 eV, with 3 irreducible k-points, Gaussian smearing of 0.15 eV and no spin. For each face the learned potential PET-MAD proposed structures, from a basin-hopping search of the registry and the outermost atoms' places, at one orientation of the electrode. Where it found several low ones, they were ranked by three DFT steps each, in a film of 6 cation planes whose middle was held as in the bulk. The whole stack's atoms and its third cell vector were then relaxed in r²SCAN+rVV10, with PET-MAD proposing the steps. Every other method is a single point on that structure. In that relaxed stack PET-MAD tried 6 anions to take. After three DFT steps its best starts had 0.00 eV, 0.05 eV and 0.02 eV (from the unrelaxed site) over the one that was relaxed in r²SCAN+rVV10, as a neutral cell. The defect repeats every 55 Å² (1.8×10¹⁴ cm⁻²), with its nearest image 5.6 Å away. A defect can trade electrons with the electrodes, and a charged one is then a sheet of charge, which can cost more than a dilute one would. The N goes to N₂ at 0 K, with no zero-point energy or correction of the molecule's binding. Where atoms took each other's sites, the defect is given where it ended. The emptied site is carried with the cation planes beside it. The bands' shifts are those of the electrostatic potential at the cations. A barrier is the distance from the Fermi level to the film's band edge, extrapolated to its outermost cations along the straight line of the electrostatic potential at its middle's atoms, whose slope is the field. In a polar (001) fluorite that line is fitted with a tail from each face, which falls to 31% a plane, so its field is the one that the middle would have without the faces' distortions. r²SCAN+rVV10's edges are those of a crystal that repeats the film's middle, on a Γ-centred mesh and without spin–orbit coupling. A layer's offset is null where it lacks a fifth or more of the bulk's anions.", "known_errors": "These energies have no measured values to be checked against. Faces of nearly the same energy can have very different barriers, and the search can miss a lower one. Between HfO₂, Hf₀.₅Zr₀.₅O₂ and ZrO₂ on one electrode, beyond the usual shift between those films, 30% of the barriers differed by over 0.25 eV (14% of their mean), and the worst by 2.5 eV, which can reverse the change on switching. So such a difference may come from the face that was found, and not from the film or electrode.", "numerical_checks": "The relaxation took 8 DFT points, and left a largest force of 0.019 eV/Å. A single point with spin ended with no moment over 0.05 µB.", "the_film's_bulk": {"lattice": "stress-free", "atoms_in_its_cell": 12, "that_cell's_r²SCAN+rVV10_edges_A": [5.636, 5.657, 4.96], "angles_deg": [90.0, 90.0, 119.9], "gaps_eV": {"r²SCAN+rVV10": 3.28, "PBEsol": 2.8, "LDA": 2.75, "RPBE": 2.94, "TASK": 3.93, "HSE06": 4.2}, "the_polar_phase's_r²SCAN+rVV10_polarisation_across_the_film_uC_per_cm2": 106.3, "its_PBEsol_optical_permittivity": 5.7}, "the_electrodes": {"crystal": "fcc Al", "face": "Al(111)", "r²SCAN+rVV10_bulk_a_b_c_A": [3.984, 3.984, 3.984], "principal_strains_to_fit_the_film_percent": [0.5, 0.0], "atomic_planes": 5, "atoms_in_its_first_plane": {"Al": 8}}, "energy_to_make_it_eV": {"r²SCAN+rVV10": 4.98, "PBEsol": 4.43, "LDA": 4.86, "RPBE": 3.96, "the_methods_agree_in_sign": "yes", "PBEsol_on_a_finer_k-mesh": 4.51}, "without_the_defect": {"outcome": "It stays polar, with 101% of the bulk's polarisation across its middle.", "r²SCAN+rVV10_barriers_at_the_bottom_and_top_eV": {"for_electrons": [0.99, 1.13], "for_holes": [2.35, 2.22]}, "r²SCAN+rVV10_upward_field_MV_per_cm": 0.8}, "r²SCAN+rVV10_surroundings": {"the_emptied_site": {"height_above_the_bottom_cation_plane_A": 9.31, "its_nearest_atoms_before_A": "Al 1.88; Al 1.88; Al 1.88; Sc 2.09", "and_after_A": "Al 1.89; Al 1.91; Al 1.91; Sc 2.09; N 2.90; N 2.95; N 2.97; N 2.98"}, "electrons_that_the_electrode's_own_atoms_gain_at_the_bottom_and_top_by_Bader": [0.24, 0.1], "cation_planes_from_the_bottom": {"height_A": [0.0, 2.48, 4.94, 7.4, 9.88, 12.38, 14.87, 17.41], "cations'_offset_above_their_layer's_anions_A": [0.44, 0.45, 0.45, 0.45, 0.5, 0.55, 0.55, 0.59], "that_offset_in_the_bulk_A": [0.5, 0.5, 0.5, 0.5, 0.5, 0.5, 0.5, 0.5], "states_at_the_Fermi_level_per_eV_and_cation": [0.046, 0.0061, 0.0026, 0.0038, 0.02, 0.0017, 0.0089, 0.06], "cations'_mean_Bader_charge_e": [2.22, 2.23, 2.23, 2.13, 2.06, 2.22, 2.22, 2.02], "that_offset_without_the_defect_A": [0.49, 0.51, 0.51, 0.51, 0.51, 0.5, 0.5, 0.54], "the_defect's_shift_of_the_bands_against_the_Fermi_level_eV": [-0.13, -0.29, -0.49, -0.69, -0.92, -0.53, -0.29, -0.08]}}, "r²SCAN+rVV10_structure": {"formula": "Sc16N47Al72", "cell_A": [[5.636, 0.0, 0.0], [0.0, 9.81, 0.0], [-2.65, 2.512, 32.284]], "only_these_atoms_are_printed": "those within 4.5 Å of the defect", "the_emptied_site_x_y_z_A": [4.57, 1.77, 9.31], "atoms_x_y_z_A": "N 0.04 3.14 6.88; N 2.87 1.80 6.88; N 2.63 4.92 7.05; N 5.44 0.04 7.16; Sc 4.72 4.94 7.30; Sc 1.92 9.81 7.32; Al 1.83 3.25 7.42; Al 4.64 1.71 7.42; Al 4.65 8.13 7.47; N 1.75 3.11 9.30; N 4.60 8.02 9.34; N 4.81 4.90 9.48; N 2.01 9.79 9.50; Sc 5.54 9.79 9.79; Sc 2.72 4.90 9.83; Al 5.62 3.25 9.89; Al 2.76 1.67 9.90; Al 2.81 8.11 9.94; N 0.06 3.07 11.74; N 2.90 1.78 11.74; N 5.45 9.79 11.92; Sc 1.92 9.79 12.30; Sc 4.74 4.88 12.32; Al 1.84 3.20 12.40; Al 4.66 1.66 12.41"}, "notes_on_the_results": {"doubts": ["In this stack, the bottom electrode's plane 1, counted from the film, rearranged, with atoms 0.4 Å (rms) from its crystal's sites.", "In the capacitor that it's compared with, the bottom electrode's plane 1, counted from the film, rearranged, with atoms 0.4 Å (rms) from its crystal's sites."]}, "run_times": ["r²SCAN+rVV10 relaxation of the film's bulk crystal in VASP (12 atoms): 1,844 s on 32 vCPUs (AMD EPYC).", "r²SCAN+rVV10, PBEsol, LDA, RPBE, TASK band edges of the film's bulk crystal in VASP (12 atoms): 82 s on 32 vCPUs (Intel Xeon).", "HSE06 band edges of the film's bulk crystal in VASP (12 atoms): 927 s on 32 vCPUs (AMD EPYC).", "r²SCAN+rVV10 Berry phases and PBEsol optical permittivity of the film's bulk crystal in VASP (12 atoms): 672 s on 32 vCPUs (AMD EPYC).", "r²SCAN+rVV10 relaxation of an electrode's bulk crystal in VASP (4 atoms): 194 s on 16 vCPUs (AMD EPYC).", "r²SCAN+rVV10 relaxation and single points of a molecule in VASP (2 atoms): 178 s on 16 vCPUs (AMD EPYC).", "search for an interface's structure with the learned potential PET-MAD, 2 runs (88 atoms): 438 to 482 s each on 32 vCPUs (Intel Xeon).", "first relaxation of a capacitor with the learned potential PET-MAD, 6 runs (112 to 136 atoms): 15 to 31 s each on 8 vCPUs (AMD EPYC, Intel Xeon).", "r²SCAN+rVV10 relaxation of a capacitor in VASP, with steps from PET-MAD, 10 runs (112 to 136 atoms): 996 to 2,795 s each on 32 vCPUs (AMD EPYC, Intel Xeon).", "search for a defect's site with the learned potential PET-MAD (136 atoms): 85 s on 32 vCPUs (AMD EPYC).", "r²SCAN+rVV10 single point of a capacitor in VASP, with Bader charges by critic2, 2 runs (135 to 136 atoms): 604 to 701 s each on 32 vCPUs (AMD EPYC, Intel Xeon).", "PBEsol, LDA, RPBE single points of a capacitor in VASP, 2 runs (135 to 136 atoms): 631 to 696 s each on 32 vCPUs (AMD EPYC).", "PBEsol single point of a capacitor in VASP, 2 runs (135 to 136 atoms): 458 to 477 s each on 32 vCPUs (Intel Xeon).", "r²SCAN+rVV10 single point of a capacitor with spin in VASP, 2 runs (135 to 136 atoms): 1,437 to 1,771 s each on 32 vCPUs (AMD EPYC, Intel Xeon).", "TASK single point of a capacitor in VASP (136 atoms): 753 s on 32 vCPUs (AMD EPYC).", "r²SCAN+rVV10 band edges and Berry phase of a crystal that repeats the film's middle in VASP (12 atoms): 106 s on 32 vCPUs (AMD EPYC)."]}